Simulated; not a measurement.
{"series": "N at the Σ5 (310)[001] symmetric tilt boundary of fcc metals", "what_changes": "the host", "about": "These values are gathered from the members' own records, and the series may have further members that aren't given here. A pair of members is compared in the methods that have both. The methods disagree on it if two put it in opposite orders, each by more than any stated margin, and it's otherwise too close to tell if one is within that margin. Signs are counted likewise. A percentage is null where the mean size is within the margin. Agreement between methods doesn't show that they're right.", "quantities": [{"quantity": "segregation energy, in eV: the guest's lowest form at the boundary less its lowest in the bulk, so negative where it's bound", "methods_and_checks": ["r²SCAN relaxations, from a learned potential's search, with the other methods as single points on those structures, scaled to their own lattices. They're at 0 K, with one guest in a small periodic cell. In our tests on 14 cases in metals, twice the area moved the lowest segregation energy by 0.04 eV on average (6% of the mean size, and at most 0.20 eV), and the change in the work of separation by 0.05 eV on average (5% of the mean size, and at most 0.39 eV). Harder searches on other potentials found a form over 0.05 eV lower, in the bulk or at the boundary, in none of 40 random cases, and on the faces in 1 of 40. This sort missed its lab check, of segregation energies in metals. Differences between guests' enthalpies in one metal were off by 0.43 eV, or 139% of their measured size. The median of three of our higher-energy boundaries stood for a polycrystal. Ours is the lowest site's energy at 0 K, while a measurement is made hot, and averages over many sites."], "members": [{"member": "Cu", "r²SCAN": -0.92, "PBEsol": -0.88, "RPBE": -0.7}, {"member": "Rh", "r²SCAN": -1.34, "PBEsol": -1.31, "RPBE": -1.18}, {"member": "Ir", "r²SCAN": -1.53, "PBEsol": -1.68, "RPBE": -1.42}, {"member": "Au", "r²SCAN": -0.71, "PBEsol": -0.86, "RPBE": -0.64}], "agreement": {"margin": 0.05, "all methods": {"on_each_member's_sign": {"agree": 4, "disagree": 0}, "on_each_pair's_order": {"agree": 5, "disagree": 0, "too_close_to_tell": 1}}, "PBEsol against r²SCAN": {"on_each_member's_sign": {"agree": 4, "disagree": 0}, "on_each_pair's_order": {"agree": 5, "disagree": 0, "too_close_to_tell": 1}, "mean_difference": -0.0575, "mean_absolute_difference_as_percent_of_the_mean_size": 8.2, "mean_absolute_difference_in_changes_between_members_as_percent_of_their_mean_size": 26.0}, "RPBE against r²SCAN": {"on_each_member's_sign": {"agree": 4, "disagree": 0}, "on_each_pair's_order": {"agree": 6, "disagree": 0}, "mean_difference": 0.14, "mean_absolute_difference_as_percent_of_the_mean_size": 12.4, "mean_absolute_difference_in_changes_between_members_as_percent_of_their_mean_size": 17.4}}}, {"quantity": "change in the ideal work of separation, in eV for each guest, when the boundary is parted into two free faces, with the guest in its lowest form on or just under either face", "methods_and_checks": ["r²SCAN relaxations, from a learned potential's search, with the other methods as single points on those structures, scaled to their own lattices. They're at 0 K, with one guest in a small periodic cell. In our tests on 14 cases in metals, twice the area moved the lowest segregation energy by 0.04 eV on average (6% of the mean size, and at most 0.20 eV), and the change in the work of separation by 0.05 eV on average (5% of the mean size, and at most 0.39 eV). Harder searches on other potentials found a form over 0.05 eV lower, in the bulk or at the boundary, in none of 40 random cases, and on the faces in 1 of 40. This sort passed its lab check, of the sign of a guest's effect on cohesion in metals. Most of those measurements are loose, and the size of the change is unchecked."], "members": [{"member": "Cu", "r²SCAN": -0.51, "PBEsol": -0.58, "RPBE": -0.54}, {"member": "Rh", "r²SCAN": -1.13, "PBEsol": -1.2, "RPBE": -1.16}, {"member": "Ir", "r²SCAN": -1.82, "PBEsol": -1.89, "RPBE": -1.87}, {"member": "Au", "r²SCAN": -0.65, "PBEsol": -0.83, "RPBE": -0.63}], "agreement": {"margin": 0.05, "all methods": {"on_each_member's_sign": {"agree": 4, "disagree": 0}, "on_each_pair's_order": {"agree": 6, "disagree": 0}}, "PBEsol against r²SCAN": {"on_each_member's_sign": {"agree": 4, "disagree": 0}, "on_each_pair's_order": {"agree": 6, "disagree": 0}, "mean_difference": -0.0975, "mean_absolute_difference_as_percent_of_the_mean_size": 9.5, "mean_absolute_difference_in_changes_between_members_as_percent_of_their_mean_size": 7.5}, "RPBE against r²SCAN": {"on_each_member's_sign": {"agree": 4, "disagree": 0}, "on_each_pair's_order": {"agree": 6, "disagree": 0}, "mean_difference": -0.0225, "mean_absolute_difference_as_percent_of_the_mean_size": 3.2, "mean_absolute_difference_in_changes_between_members_as_percent_of_their_mean_size": 4.8}}}]}